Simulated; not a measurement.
{"material": "Fm-3m Co₂MnSi(211) on C2/c Y₂SiO₅(11-1)", "family": "metals on semiconductors and insulators", "design": {"substrate": "Y2SiO5", "film": "Co2MnSi", "fit": 1}, "method": "One abrupt interface between two stoichiometric slabs in vacuum, at 0 K, with the film strained to the substrate. Indices are on the axes of each space group's standard setting. Each crystal was relaxed beforehand in r²SCAN+rVV10 in VASP. The learned potential PET-MAD ranked its faces and endings, and with D3 chose the arrangement, and but for magnetic metals and some other magnets set the film's thinning and inner displacements and each slab's far face, which DFT holds as they are. r²SCAN+rVV10 in our DFT code (PAW, 480 eV, dipole correction) relaxed up to 6 Å on each side of the interface, and the same atoms of each slab alone, for up to three pairs of endings. The values are those of the pair with the highest work of separation less the cost of its two cuts, which is the potential's less what the bare slabs gain in DFT. Band edges are those of the unstrained bulk crystals in HSE06, plus any spin–orbit shift from r²SCAN in VASP, lined up by the atoms' potentials in each slab's middle, and followed to the interface along any field there.", "check_against_measurements": {"summary": "The barriers were compared with published measurements on 249 pairs, whatever face was measured and with a pair's two barriers related by its measured gap, and were 0.45 eV off for electrons and 0.53 for holes (root mean square), with the largest misses on wide gaps. Their differences between two substrates under one metal beat predicting none, though for electrons only narrowly without the gaps of over 5 eV, but those between two metals on one substrate didn't: they were 0.44 eV off against 0.38, though 70% of those measured at 0.2 eV or more had the right sign. The works were compared with those of 62 pairs, mostly from liquid drops on ceramics or glass and then raised by 28% (the median by which the solid metals' calculated surface energies exceed their liquids' measured surface tensions), and were 0.76 J/m² too high on average, most of all on nitrides, SiC and diamond, and their differences were worse than predicting none (1.04 against 0.54 J/m²). The dipole is unchecked. Where two metals' barriers were calculated to differ by 0.65 eV or more, the measured difference was typically a third of that, so a ranking of metals is the calculation's, and may not hold in real contacts. The 25 electron barriers that were calculated at 0.6 eV or less, with 1.5 eV or more for holes, were 0.5 eV too low on average. About a fifth of the library was added after this comparison: most of its magnets, ordered alloys and semimetals, every crystal of over 24 atoms, and those with Pr, Nd or a noble gas. Eleven electron barriers with those metals, seven of them Cr's, were then 0.77 eV off, or 0.43 without Cr on BN, which was 2.2 eV too low. Three more were stopped unfinished.", "properties": {"electron barrier": {"bar": "missed, with an error in a change of substrate of 0.63 eV, against a bar of 0.40 and 1.31 for predicting no change", "least_change_taken_as_resolved": "0.65 eV"}, "hole barrier": {"bar": "missed, with an error in a change of substrate of 0.80 eV, against a bar of 0.40 and 1.71 for predicting no change", "least_change_taken_as_resolved": "0.8 eV"}}, "failed": {"a barrier's change between two metals on one substrate": "an error of 0.44 eV, against a bar of 0.40 and 0.38 for predicting no change", "work of separation": "an error in a change of 1.04 J/m², against a bar of 0.45 and 0.54 for predicting no change"}}, "known_limit": "Against measurements of liquid metals on crystals with a gap, this method's works of separation did worse than predicting no change. They are those of ideal, clean faces, and can be many times the measured ones, above all on diamond, SiC and nitrides. Our DFT code often warns that a k-mesh, which is shifted off Γ, lacks the crystal's symmetry. For 107 bulk crystals with that warning, the HSE06 gaps were within 0.1 eV of VASP's. Its effect on the slabs is untested.", "warnings": ["Only those faces of Y₂SiO₅ that have small cells were tried, so it may have one of lower energy.", "Nothing tests how far the two crystals would react in time, or whether this interface could be grown. Other faces, endings or oxygen contents can give very different values."], "caution": "Some of these results are doubtful; see the notes after them.", "substrate": {"formula": "Y2SiO5", "space_group": "C2/c", "lattice_lengths_A": [14.412, 6.704, 10.377], "face": "(11-1)", "cells_in_the_ending": 1, "outer_planes_before_relaxing": "YO₂, YSiO₃ at 0.9 Å, Y₂O at 1.6 Å, O₂ at 2.1 Å (the cut goes through a plane of YO₃, and leaves it partly filled, with YO₂)", "on_the_relaxed_bare_face": "each element's outermost atom lies at a depth of 0.0 Å for O, 0.3 Å for Y and 1.0 Å for Si", "hse06_gap_eV": 6.56, "r2scan_rvv10_gap_without_spin_orbit_coupling_eV": 5.42, "spin_orbit_coupling_included": true, "bare_ionisation_energy_eV": 6.91, "bare_electron_affinity_eV": 0.35}, "film": {"formula": "Co2MnSi", "space_group": "Fm-3m", "lattice_lengths_A": [5.573, 5.573, 5.573], "face": "(211)", "cells_in_the_ending": 1, "outer_planes_before_relaxing": "Co₂MnSi, Co₂MnSi at 1.1 Å, Co₂MnSi at 2.3 Å", "on_the_relaxed_bare_face": "each element's outermost atom lies at a depth of 0.0 Å for Mn, 0.0 Å for Co and 0.2 Å for Si", "note": "The lattice lengths are the unstrained crystal's, and the bare levels the strained film's.", "bare_work_function_eV": 4.28}, "fit": "2 cells of Co₂MnSi(211) on 1 of Y₂SiO₅(11-1), with [01-1] along [1-10], in 75.9 Å² and 216 atoms; the film is strained by +1.0% and −1.3% in the plane and +0.1% along its normal", "values": {"electron_barrier_eV": 2.47, "hole_barrier_eV": 4.09, "work_of_separation_J_per_m2": 1.41, "shortest_distance_across_A": 1.97, "interface_dipole_eV": 1.46}, "standard_errors": {}, "definitions": {"electron_barrier_eV": "The substrate's conduction edge less the Fermi level.", "hole_barrier_eV": "The Fermi level less the substrate's valence edge.", "work_of_separation_J_per_m2": "The energy to part the interface into two relaxed slabs, with the film still strained.", "shortest_distance_across_A": "The shortest distance between an atom of the substrate and one of the film.", "interface_dipole_eV": "How far joining raises the film's levels against the substrate's, from where a common vacuum level puts them."}, "search": ["the learned potential PET-MAD, with D3's dispersion, relaxed 32 placings, and has a work of separation of 1.48 J/m² for this one", "Y₂SiO₅ ends, before relaxing and in one cell of its face, in YO₂, YSiO₃ at 0.9 Å, Y₂O at 1.6 Å, O₂ at 2.1 Å (the cut goes through a plane of YO₃, and leaves it partly filled, with YO₂)", "Co₂MnSi ends, before relaxing and in one cell of its face, in Co₂MnSi, Co₂MnSi at 1.1 Å, Co₂MnSi at 2.3 Å", "the potential has no spin, and was given Ni in place of Co", "in the search, ferromagnetic Co₂MnSi kept its bulk's structure throughout"], "other_endings": [], "bonding": "shortest distance across 1.97 Å (Co–O, the film's atom first); contacts within 1.17 times their covalent radii and 0.7 Å of both atoms' shortest: Co–O 2.6 per nm² at 1.97–1.99 Å, Mn–O 4.0 per nm² at 2.05–2.26 Å, Mn–Y 2.6 per nm² at 2.93–3.36 Å, Si–Y 2.6 per nm² at 2.98–3.17 Å, Co–Y 4.0 per nm² at 3.02–3.40 Å", "structure": {"cell_A": [[7.948, 0.0, 0.0], [-0.104, 9.545, 0.0], [0.0, 0.0, 48.0]], "symbols": "O O Y O O Y O Si O Y Y O O O Si O O Si O O O Y Y O Si O Y O O Y O O O O Y O O Y O Si O Y Y O O O Si O O Si O O O Y Y O Si O Y O O Y O O O O Y O O Y O Si O Y Y O O O Si O O Si O O O Y Y O Si O Y O O Y O O O O Y O O Y O Si O Y Y O O O Si O O Si O O O Y Y O Si O Y O O Y O O Co Co Mn Si Co Co Mn Si Co Co Mn Si Co Co Mn Si Co Co Mn Si Co Co Mn Si Co Co Mn Si Co Co Mn Si Co Co Mn Si Co Co Mn Si Co Co Mn Si Co Co Mn Si Co Co Mn Si Co Co Mn Si Co Co Mn Si Co Co Mn Si Co Co Mn Si Co Co Mn Si Co Co Mn Si Co Co Mn Si Co Co Mn Si Co Co Mn Si", "substrate_atoms": 128, "positions_from_the_learned_potential_A": [[3.55, 8.67, 6.63], [0.92, 3.66, 6.8], [4.08, 6.62, 6.95], [0.16, 1.09, 7.73], [2.62, 1.52, 7.41], [1.41, 8.83, 7.5], [5.45, 4.92, 7.42], [1.23, 2.33, 7.65], [2.19, 6.56, 7.83], [4.39, 0.55, 8.21], [0.46, 5.21, 8.27], [7.53, 7.51, 8.27], [4.87, 7.45, 8.78], [5.33, 2.5, 8.77], [5.3, 4.13, 8.83], [1.17, 2.96, 9.2], [2.55, 8.98, 9.33], [6.35, 7.93, 9.32], [6.09, 9.52, 9.54], [6.7, 4.43, 9.68], [4.0, 4.66, 9.67], [3.17, 6.75, 10.19], [7.22, 1.97, 10.09], [1.36, 5.56, 10.35], [2.29, 0.06, 10.81], [6.56, 7.28, 10.79], [2.39, 3.55, 10.93], [0.72, 0.31, 10.98], [3.17, 1.41, 10.98], [7.48, 5.4, 11.6], [2.82, 8.43, 11.74], [0.4, 3.33, 11.86], [6.28, 1.48, 12.1], [3.73, 5.92, 12.26], [7.01, 8.9, 12.34], [3.51, 3.38, 12.95], [5.94, 4.47, 12.95], [4.28, 1.24, 12.98], [0.18, 7.06, 13.06], [4.36, 4.74, 13.19], [5.17, 8.8, 13.55], [7.34, 2.8, 13.74], [3.34, 7.6, 13.8], [2.6, 0.2, 14.11], [7.85, 0.33, 14.27], [0.32, 4.82, 14.46], [0.21, 6.44, 14.56], [4.05, 5.29, 14.71], [5.45, 1.88, 14.82], [1.34, 0.72, 14.97], [1.23, 2.35, 15.07], [1.64, 6.84, 15.26], [6.89, 6.97, 15.42], [6.05, 9.11, 15.73], [2.15, 4.36, 15.78], [4.22, 7.9, 15.98], [5.13, 2.43, 16.34], [1.37, 0.11, 16.47], [5.22, 5.93, 16.55], [3.56, 2.69, 16.58], [5.99, 3.79, 16.58], [2.38, 7.8, 17.19], [5.77, 1.24, 17.27], [3.21, 5.69, 17.43], [1.16, 3.86, 17.69], [6.56, 8.31, 17.85], [2.0, 1.74, 17.93], [6.33, 5.76, 18.54], [0.82, 6.86, 18.54], [7.1, 3.62, 18.57], [3.01, 9.44, 18.65], [7.19, 7.12, 18.78], [0.16, 1.64, 19.14], [2.22, 5.19, 19.34], [6.28, 0.44, 19.39], [5.43, 2.58, 19.7], [2.73, 2.71, 19.86], [3.15, 7.2, 20.05], [3.04, 8.83, 20.16], [6.87, 7.67, 20.3], [0.33, 4.26, 20.41], [4.17, 3.11, 20.56], [4.06, 4.73, 20.66], [4.47, 9.22, 20.85], [1.77, 9.35, 21.01], [1.03, 1.95, 21.32], [4.98, 6.75, 21.38], [7.15, 0.74, 21.57], [0.01, 4.81, 21.93], [4.19, 2.49, 22.06], [0.1, 8.31, 22.14], [6.39, 5.07, 22.17], [0.87, 6.17, 22.17], [5.31, 0.65, 22.78], [0.65, 3.63, 22.86], [6.04, 8.07, 23.02], [3.91, 6.28, 23.25], [1.59, 1.18, 23.53], [4.77, 4.16, 23.43], [1.07, 8.23, 24.29], [3.63, 9.15, 24.02], [1.95, 6.08, 24.23], [5.7, 2.25, 24.31], [2.12, 9.51, 24.4], [3.03, 4.17, 24.78], [5.05, 7.5, 24.89], [1.29, 2.86, 25.1], [0.34, 4.93, 25.41], [5.56, 5.22, 25.24], [5.99, 9.44, 25.56], [5.99, 1.5, 25.69], [2.06, 0.43, 25.97], [3.05, 7.02, 26.07], [6.93, 5.4, 26.15], [6.91, 7.01, 26.35], [7.52, 1.82, 26.21], [5.0, 2.05, 26.87], [4.03, 4.31, 26.86], [0.08, 8.86, 26.66], [2.31, 3.03, 27.11], [3.05, 7.35, 27.7], [6.52, 4.49, 27.42], [2.96, 1.16, 27.95], [1.48, 7.59, 28.2], [3.94, 8.67, 28.12], [6.93, 2.56, 28.24], [3.87, 6.06, 28.24], [0.64, 0.51, 28.49], [0.9, 0.01, 41.37], [0.85, 4.78, 41.37], [0.88, 2.4, 41.37], [4.8, 7.17, 41.37], [6.79, 6.38, 40.23], [6.85, 1.6, 40.23], [6.77, 8.76, 40.23], [6.82, 3.99, 40.23], [0.87, 3.19, 39.09], [4.79, 7.97, 39.09], [0.84, 5.58, 39.09], [0.89, 0.81, 39.09], [6.86, 0.01, 37.95], [6.81, 4.78, 37.95], [6.84, 2.4, 37.95], [6.79, 7.17, 37.95], [0.83, 6.38, 36.81], [0.89, 1.6, 36.81], [0.81, 8.76, 36.81], [0.86, 3.99, 36.81], [6.83, 3.19, 35.67], [6.78, 7.97, 35.67], [6.8, 5.58, 35.67], [6.86, 0.81, 35.67], [0.9, 0.01, 34.53], [0.85, 4.78, 34.53], [0.88, 2.4, 34.53], [0.83, 7.17, 34.53], [6.79, 6.38, 33.39], [6.85, 1.6, 33.39], [6.77, 8.76, 33.39], [6.82, 3.99, 33.39], [0.87, 3.19, 32.25], [0.82, 7.97, 32.25], [0.84, 5.58, 32.25], [0.89, 0.81, 32.25], [6.86, 0.01, 31.11], [6.81, 4.78, 31.11], [6.84, 2.4, 31.11], [6.79, 7.17, 31.11], [0.83, 6.38, 29.98], [0.89, 1.6, 29.98], [0.81, 8.76, 29.98], [0.86, 3.99, 29.98], [4.88, 0.01, 41.37], [4.83, 4.78, 41.37], [4.85, 2.4, 41.37], [0.83, 7.17, 41.37], [2.82, 6.38, 40.23], [2.87, 1.6, 40.23], [2.79, 8.76, 40.23], [2.85, 3.99, 40.23], [4.84, 3.19, 39.09], [0.82, 7.97, 39.09], [4.82, 5.58, 39.09], [4.87, 0.81, 39.09], [2.89, 0.01, 37.95], [2.84, 4.78, 37.95], [2.86, 2.4, 37.95], [2.81, 7.17, 37.95], [4.81, 6.38, 36.81], [4.86, 1.6, 36.81], [4.78, 8.76, 36.81], [4.83, 3.99, 36.81], [2.86, 3.19, 35.67], [2.8, 7.97, 35.67], [2.83, 5.58, 35.67], [2.88, 0.81, 35.67], [4.88, 0.01, 34.53], [4.83, 4.78, 34.53], [4.85, 2.4, 34.53], [4.8, 7.17, 34.53], [2.82, 6.38, 33.39], [2.87, 1.6, 33.39], [2.79, 8.76, 33.39], [2.85, 3.99, 33.39], [4.84, 3.19, 32.25], [4.79, 7.97, 32.25], [4.82, 5.58, 32.25], [4.87, 0.81, 32.25], [2.89, 0.01, 31.11], [2.84, 4.78, 31.11], [2.86, 2.4, 31.11], [2.81, 7.17, 31.11], [4.81, 6.38, 29.98], [4.86, 1.6, 29.98], [4.78, 8.76, 29.98], [4.83, 3.99, 29.98]], "relaxed_positions_A": [[3.55, 8.67, 6.63], [0.92, 3.66, 6.8], [4.08, 6.62, 6.95], [0.16, 1.09, 7.73], [2.62, 1.52, 7.41], [1.41, 8.83, 7.5], [5.45, 4.92, 7.42], [1.23, 2.33, 7.65], [2.19, 6.56, 7.83], [4.39, 0.55, 8.21], [0.46, 5.21, 8.27], [7.53, 7.51, 8.27], [4.87, 7.45, 8.78], [5.33, 2.5, 8.77], [5.3, 4.13, 8.83], [1.17, 2.96, 9.2], [2.55, 8.98, 9.33], [6.35, 7.93, 9.32], [6.09, 9.52, 9.54], [6.7, 4.43, 9.68], [4.0, 4.66, 9.67], [3.17, 6.75, 10.19], [7.22, 1.97, 10.09], [1.36, 5.56, 10.35], [2.29, 0.06, 10.81], [6.56, 7.28, 10.79], [2.39, 3.55, 10.93], [0.72, 0.31, 10.98], [3.17, 1.41, 10.98], [7.48, 5.4, 11.6], [2.82, 8.43, 11.74], [0.4, 3.33, 11.86], [6.28, 1.48, 12.1], [3.73, 5.92, 12.26], [7.01, 8.9, 12.34], [3.51, 3.38, 12.95], [5.94, 4.47, 12.95], [4.28, 1.24, 12.98], [0.18, 7.06, 13.06], [4.36, 4.74, 13.19], [5.17, 8.8, 13.55], [7.34, 2.8, 13.74], [3.34, 7.6, 13.8], [2.6, 0.2, 14.11], [7.85, 0.33, 14.27], [0.32, 4.82, 14.46], [0.21, 6.44, 14.56], [4.05, 5.29, 14.71], [5.45, 1.88, 14.82], [1.34, 0.72, 14.97], [1.23, 2.35, 15.07], [1.64, 6.84, 15.26], [6.89, 6.97, 15.42], [6.05, 9.11, 15.73], [2.15, 4.36, 15.78], [4.22, 7.9, 15.98], [5.13, 2.43, 16.34], [1.37, 0.11, 16.47], [5.22, 5.93, 16.55], [3.56, 2.69, 16.58], [5.99, 3.79, 16.58], [2.38, 7.8, 17.19], [5.77, 1.24, 17.27], [3.21, 5.69, 17.43], [1.16, 3.86, 17.69], [6.56, 8.31, 17.85], [2.0, 1.74, 17.93], [6.33, 5.76, 18.54], [0.82, 6.86, 18.54], [7.1, 3.62, 18.57], [3.01, 9.44, 18.65], [7.19, 7.12, 18.78], [0.16, 1.64, 19.14], [2.22, 5.19, 19.34], [6.28, 0.44, 19.39], [5.43, 2.58, 19.7], [2.73, 2.71, 19.86], [3.15, 7.2, 20.05], [3.04, 8.83, 20.16], [6.87, 7.67, 20.3], [0.33, 4.26, 20.41], [4.17, 3.11, 20.56], [4.06, 4.73, 20.66], [4.47, 9.22, 20.85], [1.77, 9.35, 21.01], [1.03, 1.95, 21.32], [4.98, 6.75, 21.38], [7.15, 0.74, 21.57], [0.01, 4.81, 21.93], [4.19, 2.49, 22.06], [0.1, 8.31, 22.14], [6.39, 5.07, 22.17], [0.87, 6.17, 22.17], [5.31, 0.65, 22.78], [0.65, 3.63, 22.86], [6.04, 8.07, 23.02], [3.91, 6.27, 23.23], [1.58, 1.17, 23.49], [4.77, 4.17, 23.45], [1.08, 8.22, 24.27], [3.62, 9.14, 24.0], [1.95, 6.05, 24.22], [5.61, 2.24, 24.35], [2.11, 9.51, 24.38], [3.04, 4.15, 24.78], [5.05, 7.51, 24.9], [1.3, 2.84, 25.11], [0.34, 4.92, 25.41], [5.57, 5.22, 25.24], [5.98, 9.46, 25.58], [5.96, 1.52, 25.74], [2.04, 0.46, 25.94], [3.07, 6.91, 26.01], [6.94, 5.41, 26.16], [6.92, 7.03, 26.32], [7.5, 1.87, 26.2], [5.01, 2.06, 26.96], [4.05, 4.29, 26.86], [0.06, 8.91, 26.64], [2.3, 3.05, 27.11], [3.01, 7.28, 27.61], [6.53, 4.52, 27.44], [2.93, 1.19, 27.98], [1.44, 7.47, 28.09], [3.86, 8.65, 27.92], [7.07, 2.59, 28.29], [3.82, 6.02, 28.25], [0.69, 0.66, 28.43], [0.95, -0.05, 41.41], [0.89, 4.73, 41.41], [0.92, 2.34, 41.41], [4.84, 7.11, 41.41], [6.84, 6.32, 40.27], [6.89, 1.54, 40.27], [6.81, 8.7, 40.27], [6.86, 3.93, 40.27], [0.91, 3.14, 39.14], [4.83, 7.91, 39.14], [0.88, 5.52, 39.14], [0.94, 0.75, 39.14], [6.91, -0.05, 38.0], [6.85, 4.73, 38.0], [6.88, 2.34, 38.0], [6.83, 7.11, 38.0], [0.88, 6.32, 36.86], [0.93, 1.54, 36.86], [0.85, 8.7, 36.86], [0.9, 3.93, 36.86], [6.87, 3.14, 35.72], [6.82, 7.91, 35.72], [6.85, 5.52, 35.72], [6.9, 0.75, 35.72], [0.94, -0.06, 34.57], [0.89, 4.74, 34.58], [0.92, 2.33, 34.61], [0.86, 7.12, 34.56], [6.84, 6.32, 33.43], [6.88, 1.55, 33.47], [6.8, 8.71, 33.4], [6.87, 3.95, 33.45], [0.92, 3.12, 32.39], [0.83, 7.93, 32.23], [0.88, 5.55, 32.26], [0.92, 0.74, 32.31], [6.84, -0.05, 31.11], [6.85, 4.79, 31.11], [6.88, 2.38, 31.2], [6.79, 7.13, 31.13], [0.87, 6.22, 29.91], [0.9, 1.59, 30.18], [0.85, 8.74, 29.86], [0.92, 3.88, 30.29], [4.92, -0.05, 41.41], [4.87, 4.73, 41.41], [4.89, 2.34, 41.41], [0.87, 7.11, 41.41], [2.86, 6.32, 40.27], [2.92, 1.54, 40.27], [2.84, 8.7, 40.27], [2.89, 3.93, 40.27], [4.88, 3.14, 39.14], [0.86, 7.91, 39.14], [4.86, 5.52, 39.14], [4.91, 0.75, 39.14], [2.93, -0.05, 38.0], [2.88, 4.73, 38.0], [2.91, 2.34, 38.0], [2.85, 7.11, 38.0], [4.85, 6.32, 36.86], [4.9, 1.54, 36.86], [4.82, 8.7, 36.86], [4.88, 3.93, 36.86], [2.9, 3.14, 35.72], [2.85, 7.91, 35.72], [2.87, 5.52, 35.72], [2.92, 0.75, 35.72], [4.91, -0.06, 34.58], [4.86, 4.74, 34.58], [4.89, 2.33, 34.62], [4.84, 7.12, 34.56], [2.86, 6.32, 33.44], [2.91, 1.56, 33.45], [2.82, 8.71, 33.42], [2.88, 3.95, 33.45], [4.88, 3.13, 32.41], [4.81, 7.92, 32.24], [4.85, 5.54, 32.28], [4.89, 0.73, 32.34], [2.92, -0.03, 31.16], [2.88, 4.78, 31.15], [2.92, 2.36, 31.13], [2.83, 7.15, 31.2], [4.78, 6.13, 29.97], [4.97, 1.55, 30.2], [4.68, 8.64, 29.8], [4.91, 3.8, 30.27]], "largest_force_eV_per_A": 0.052}, "notes_on_the_results": {"warnings": ["Y₂SiO₅'s bare levels, and so the dipole, are those of its partly filled plane, and may be far from a real surface's. So may the line-up, where the crystals hardly bond."]}, "run_times": ["structure search with the learned potential PET-MAD and D3 (216 atoms): 1,053 s on 16 vCPUs (AMD EPYC).", "r²SCAN+rVV10 potentials and edges of a bulk crystal in our DFT code (32 atoms): 22 s on 16 vCPUs (Intel Xeon).", "HSE06 band edges of a bulk crystal in our DFT code (32 atoms): 7 s on 60 vCPUs (AMD EPYC).", "r²SCAN+rVV10 relaxation of a slab in our DFT code, 3 runs (88 to 216 atoms): 67 to 3,352 s each on 16 vCPUs (AMD EPYC, Intel Xeon).", "r²SCAN+rVV10 single point of a slab in our DFT code (216 atoms): 587 s on 60 vCPUs (AMD EPYC).", "r²SCAN+rVV10 single point of a slab in our DFT code, 2 runs (88 to 128 atoms): 103 to 171 s each on 16 vCPUs (AMD EPYC)."]}